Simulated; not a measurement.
{"series": "Diffusion of Ru in place of Rh, with one Rh vacancy, along grain boundaries of RhAl (CsCl type)", "what_changes": "the boundary", "about": "These values are gathered from the members' own records, and the series may have further members that aren't given here. A pair of members is compared in the methods that have both. The methods disagree on it if two put it in opposite orders, each by more than any stated margin, and it's otherwise too close to tell if one is within that margin. Signs are counted likewise. A percentage is null where the mean size is within the margin. Agreement between methods doesn't show that they're right.", "quantities": [{"quantity": "migration barrier in the easiest direction, in eV", "methods_and_checks": ["r²SCAN forms and saddles in the DFT code, from a learned potential's search, with the other methods as single points on those structures, scaled to their own lattices. They're at 0 K, with one defect in a small periodic cell. Each migration barrier counts from the lowest state in its own cell, so a boundary that binds the mover can have a higher one than the crystal and still carry more. A migration barrier leaves out the cost of forming the defect. Antisites weren't sought beside a guest, while one of the host's own defects stands for any small group that was found with that atom less or more. Too few measurements could be compared to pass or fail our migration barriers in conducting compounds. The mean error of r²SCAN was 1.56 eV for 3 loosely measured activation energies of guests in films of TiN (205% of their size, with all of ours too high). Such measurements disagree widely, and a film may have open gaps between its grains."], "members": [{"member": "Σ3 (112)[1-10] symmetric tilt boundary", "r²SCAN": 3.56, "PBEsol": 3.44, "RPBE": 3.12}, {"member": "Σ5 (310)[001] symmetric tilt boundary", "r²SCAN": 2.57, "PBEsol": 2.46, "RPBE": 2.27}, {"member": "Σ3 (111)[1-10] symmetric tilt boundary", "r²SCAN": 2.84, "PBEsol": 2.65, "RPBE": 2.39}], "agreement": {"margin": 0.05, "all methods": {"on_each_member's_sign": {"agree": 3, "disagree": 0}, "on_each_pair's_order": {"agree": 3, "disagree": 0}}, "PBEsol against r²SCAN": {"on_each_member's_sign": {"agree": 3, "disagree": 0}, "on_each_pair's_order": {"agree": 3, "disagree": 0}, "mean_difference": -0.14, "mean_absolute_difference_as_percent_of_the_mean_size": 4.7, "mean_absolute_difference_in_changes_between_members_as_percent_of_their_mean_size": 8.1}, "RPBE against r²SCAN": {"on_each_member's_sign": {"agree": 3, "disagree": 0}, "on_each_pair's_order": {"agree": 3, "disagree": 0}, "mean_difference": -0.397, "mean_absolute_difference_as_percent_of_the_mean_size": 13.3, "mean_absolute_difference_in_changes_between_members_as_percent_of_their_mean_size": 15.2}}}, {"quantity": "segregation energy of the lowest state, in eV (negative where it's bound)", "methods_and_checks": ["r²SCAN forms and saddles in the DFT code, from a learned potential's search, with the other methods as single points on those structures, scaled to their own lattices. They're at 0 K, with one defect in a small periodic cell. Each migration barrier counts from the lowest state in its own cell, so a boundary that binds the mover can have a higher one than the crystal and still carry more. A migration barrier leaves out the cost of forming the defect. Antisites weren't sought beside a guest, while one of the host's own defects stands for any small group that was found with that atom less or more. Too few measurements could be compared to pass or fail our migration barriers in conducting compounds. The mean error of r²SCAN was 1.56 eV for 3 loosely measured activation energies of guests in films of TiN (205% of their size, with all of ours too high). Such measurements disagree widely, and a film may have open gaps between its grains. The perfect crystal's energy, from which a segregation energy counts, is corrected to a cell of 432 sites, by r²SCAN's change there, in every method. "], "members": [{"member": "Σ3 (112)[1-10] symmetric tilt boundary", "r²SCAN": 0.06, "PBEsol": 0.1, "RPBE": 0.1}, {"member": "Σ5 (310)[001] symmetric tilt boundary", "r²SCAN": -0.04, "PBEsol": -0.05, "RPBE": -0.05}, {"member": "Σ3 (111)[1-10] symmetric tilt boundary", "r²SCAN": 0.07, "PBEsol": 0.06, "RPBE": 0.12}], "agreement": {"margin": 0.05, "all methods": {"on_each_member's_sign": {"agree": 2, "disagree": 0, "too_close_to_tell": 1}, "on_each_pair's_order": {"agree": 2, "disagree": 0, "too_close_to_tell": 1}}, "PBEsol against r²SCAN": {"on_each_member's_sign": {"agree": 2, "disagree": 0, "too_close_to_tell": 1}, "on_each_pair's_order": {"agree": 2, "disagree": 0, "too_close_to_tell": 1}, "mean_difference": 0.00667, "mean_absolute_difference_as_percent_of_the_mean_size": 35.3, "mean_absolute_difference_in_changes_between_members_as_percent_of_their_mean_size": 45.5}, "RPBE against r²SCAN": {"on_each_member's_sign": {"agree": 2, "disagree": 0, "too_close_to_tell": 1}, "on_each_pair's_order": {"agree": 2, "disagree": 0, "too_close_to_tell": 1}, "mean_difference": 0.0267, "mean_absolute_difference_as_percent_of_the_mean_size": 58.8, "mean_absolute_difference_in_changes_between_members_as_percent_of_their_mean_size": 54.5}}}, {"quantity": "migration barrier in the easiest direction less the perfect crystal's, in eV", "methods_and_checks": ["r²SCAN forms and saddles in the DFT code, from a learned potential's search, with the other methods as single points on those structures, scaled to their own lattices. They're at 0 K, with one defect in a small periodic cell. Each migration barrier counts from the lowest state in its own cell, so a boundary that binds the mover can have a higher one than the crystal and still carry more. A migration barrier leaves out the cost of forming the defect. Antisites weren't sought beside a guest, while one of the host's own defects stands for any small group that was found with that atom less or more. Too few measurements could be compared to pass or fail our migration barriers in conducting compounds. The mean error of r²SCAN was 1.56 eV for 3 loosely measured activation energies of guests in films of TiN (205% of their size, with all of ours too high). Such measurements disagree widely, and a film may have open gaps between its grains."], "members": [{"member": "Σ3 (112)[1-10] symmetric tilt boundary", "r²SCAN": -0.69, "PBEsol": -0.68, "RPBE": -0.64}, {"member": "Σ5 (310)[001] symmetric tilt boundary", "r²SCAN": -1.69, "PBEsol": -1.67, "RPBE": -1.49}, {"member": "Σ3 (111)[1-10] symmetric tilt boundary", "r²SCAN": -1.41, "PBEsol": -1.48, "RPBE": -1.37}], "agreement": {"margin": 0.05, "all methods": {"on_each_member's_sign": {"agree": 3, "disagree": 0}, "on_each_pair's_order": {"agree": 3, "disagree": 0}}, "PBEsol against r²SCAN": {"on_each_member's_sign": {"agree": 3, "disagree": 0}, "on_each_pair's_order": {"agree": 3, "disagree": 0}, "mean_difference": -0.0133, "mean_absolute_difference_as_percent_of_the_mean_size": 2.6, "mean_absolute_difference_in_changes_between_members_as_percent_of_their_mean_size": 9.0}, "RPBE against r²SCAN": {"on_each_member's_sign": {"agree": 3, "disagree": 0}, "on_each_pair's_order": {"agree": 3, "disagree": 0}, "mean_difference": 0.0967, "mean_absolute_difference_as_percent_of_the_mean_size": 7.7, "mean_absolute_difference_in_changes_between_members_as_percent_of_their_mean_size": 16.0}}}, {"quantity": "activation energy of that mover's dilute flux in the easiest direction less the perfect crystal's, in eV (with the segregation energy counted)", "methods_and_checks": ["r²SCAN forms and saddles in the DFT code, from a learned potential's search, with the other methods as single points on those structures, scaled to their own lattices. They're at 0 K, with one defect in a small periodic cell. Each migration barrier counts from the lowest state in its own cell, so a boundary that binds the mover can have a higher one than the crystal and still carry more. A migration barrier leaves out the cost of forming the defect. Antisites weren't sought beside a guest, while one of the host's own defects stands for any small group that was found with that atom less or more. Too few measurements could be compared to pass or fail our migration barriers in conducting compounds. The mean error of r²SCAN was 1.56 eV for 3 loosely measured activation energies of guests in films of TiN (205% of their size, with all of ours too high). Such measurements disagree widely, and a film may have open gaps between its grains. The perfect crystal's energy, from which a segregation energy counts, is corrected to a cell of 432 sites, by r²SCAN's change there, in every method. "], "members": [{"member": "Σ3 (112)[1-10] symmetric tilt boundary", "r²SCAN": -0.63, "PBEsol": -0.58, "RPBE": -0.53}, {"member": "Σ5 (310)[001] symmetric tilt boundary", "r²SCAN": -1.73, "PBEsol": -1.72, "RPBE": -1.54}, {"member": "Σ3 (111)[1-10] symmetric tilt boundary", "r²SCAN": -1.34, "PBEsol": -1.41, "RPBE": -1.26}], "agreement": {"margin": 0.05, "all methods": {"on_each_member's_sign": {"agree": 3, "disagree": 0}, "on_each_pair's_order": {"agree": 3, "disagree": 0}}, "PBEsol against r²SCAN": {"on_each_member's_sign": {"agree": 3, "disagree": 0}, "on_each_pair's_order": {"agree": 3, "disagree": 0}, "mean_difference": -0.00333, "mean_absolute_difference_as_percent_of_the_mean_size": 3.5, "mean_absolute_difference_in_changes_between_members_as_percent_of_their_mean_size": 10.9}, "RPBE against r²SCAN": {"on_each_member's_sign": {"agree": 3, "disagree": 0}, "on_each_pair's_order": {"agree": 3, "disagree": 0}, "mean_difference": 0.123, "mean_absolute_difference_as_percent_of_the_mean_size": 10.0, "mean_absolute_difference_in_changes_between_members_as_percent_of_their_mean_size": 10.0}}}]}